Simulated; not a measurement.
{"formula": "Fr2RhO3", "space_group": "Cmcm", "property": "effective masses", "method": {"name": "r²SCAN+rVV10 without spin–orbit coupling or phonons, as the bare bands' conductivity masses, averaged over each edge's carriers at 300 K", "program": "The DFT code and BoltzTraP2 26.3.1"}, "notes": ["A carrier's mass is the harmonic mean over directions.", "The distance to the next band is the least at one k-point, among the states within 0.1 eV of the edge.", "Spin–orbit coupling on its heavy atoms can change the masses markedly.", "The moments are held in their order, which a real crystal may have lost at 300 K. Another order, even of nearly the same energy, can halve or double a heavy mass.", "Values are capped at 50 mₑ. A heavier mass is only rough, and the interpolation's noise can make it far too light.", "Coordinates of k are in the reciprocal axes of the conventional cell.", "The remaining notes are on the crystal's structure and ground state.", "Nearly all the compounds of Fr from which the hull is built are copies of like elements' compounds, so a missing competing phase is likelier than usual.", "Without a U, the gap in r²SCAN+rVV10 of a compound with moments on an open d shell can be several times too narrow.", "The magnetic orders were compared without spin–orbit coupling, which is strong on Rh, and can change which is lowest.", "r²SCAN+rVV10 can choose the wrong magnetic order, or give one to a crystal that really has none."], "caution": "Some of these results are doubtful; see the notes after them.", "values": {"electron_mass_mₑ": "over 50", "electron_masses_by_direction_mₑ": {"along c": 30, "along a": "over 50", "along b": "over 50"}, "electron_density_of_states_mass_mₑ": 22, "effective_density_of_conduction_states_at_300_K_per_cm3": 2.5e+21, "conduction_bottom_at": "near k = (0.48, 0, 0.5)", "distance_to_the_next_conduction_band_of_its_spin_eV": 0.44, "hole_mass_mₑ": 16, "hole_masses_by_direction_mₑ": {"along c": 8.5, "along b": 21, "along a": "over 50"}, "hole_density_of_states_mass_mₑ": 10, "effective_density_of_valence_states_at_300_K_per_cm3": 7.9e+20, "valence_top_at": "Γ", "distance_to_the_next_valence_band_of_its_spin_eV": 0.28}, "structure": {"cell": {"a": 6.753, "b": 12.026, "c": 8.282}, "sites": [["Fr", "4a", 0, 0, 0], ["Fr", "4c", 0, 0.3284, 0.25], ["Rh", "4c", 0, 0.6672, 0.25], ["O", "4c", 0, 0.8176, 0.25], ["O", "8g", 0.2366, 0.6059, 0.25]], "relaxed_in": "r²SCAN+rVV10", "starting_structure": "a guess, made by putting other elements into another crystal's structure, with its cell estimated from like compounds, by learned potentials and a fit to DFT's volumes"}, "ground_state": {"method": "r²SCAN+rVV10", "program": "dft", "energy_above_hull_meV_per_atom": 70, "magnetic_order": "antiferromagnetic", "kind_of_order_is_decided_in_this_method": false}, "notes_on_the_results": {"notes": ["Electrons, whose edge lies at a point near k = (0.48, 0, 0.5): 30.4 mₑ along c, 160 along a and 670 along b, with a harmonic mean of 74. Their density-of-states mass, with all bands and valleys, is 21.7 mₑ. At the edge's own wavevector, the next band of its spin lies 0.58 eV higher. Among the states within 0.1 eV of the edge, that vertical distance falls to about 0.44 eV.", "Holes, whose edge lies at Γ: 8.48 mₑ along c, 20.7 along b and 63 along a, with a harmonic mean of 16.5. Their density-of-states mass, with all bands and valleys, is 9.98 mₑ. At the edge's own wavevector, the next band of its spin lies 0.41 eV lower. Among the states within 0.1 eV of the edge, that vertical distance falls to about 0.28 eV.", "The gap of these bands, 0.61 eV, is well under HSE06's, 2.02, so their edges may be other states than the real ones, or have other shapes.", "The remaining notes are on the crystal's structure and ground state.", "The crystal's relaxation began in space group P6_3/mmc with 12 atoms in the primitive cell, and didn't keep that symmetry.", "Against the structure on which the magnetic orders were first compared, the lowest one's relaxation strains the crystal by up to 1.8% and shifts atoms by up to 0.19 Å."], "on_the_method": {"known_error": "We have no test on magnets or on bands as narrow as its electrons' and holes', whose masses depend strongly on the functional, and whose real carriers often hop as small polarons."}}, "run_times": {"this_property": ["r²SCAN+rVV10 single point with band energies, 5 runs (12 atoms, 144 k-points, spin-polarised): from 98 s (bands at 1 k-point) to 6.0 min (bands at 320 k-points) on 16 vCPUs (Intel Xeon), summing to 17 min.", "BoltzTraP2, band interpolation and Boltzmann transport (12 atoms, 8 bands, 102 irreducible k-points): 2 s on 4 vCPUs (AMD EPYC).", "Together these used 4.6 vCPU-hours."]}}